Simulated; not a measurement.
{"series": "Thermal ALD from Ni(EtCp)2 and AlH(CH3)2", "what_changes": "the film or its face", "about": "These values are gathered from the members' own records, and the series may have further members that aren't given here. A pair of members is compared in the methods that have both. The methods disagree on it if two put it in opposite orders, each by more than any stated margin, and it's otherwise too close to tell if one is within that margin. Signs are counted likewise. A percentage is null where the mean size is within the margin. Agreement between methods doesn't show that they're right.", "quantities": [{"quantity": "the lowest temperature at which one dose of the precursor by itself leaves a C atom a nm² in broken ligands, in K", "methods_and_checks": ["Our own mean-field simulations of thermal ALD on one face of the film, every 25 °C from 50 to 650 °C, with rate constants from plane-wave DFT: rev-vdW-DF2's structures and vibrations, and each functional's single points. Doses are 10 Pa of the precursor for 2 s and 100 Pa of each co-reactant for 10 s. optB88-vdW is close kin to rev-vdW-DF2, and RPBE has no dispersion, which can give a molecule a false barrier to landing. The model has only the film's own surface and buries free carbon only where a quantity says so, so it can miss the decomposition that ends a real window. It assumes that by-products never return, so that an uphill cycle can run, that a dose of Si or B limits itself, and that just one layer of a compound film can react in a cycle, and mixes freely. It also assumes that H and a co-reactant's own species don't crowd the precursor's, though in DFT's layers they do. Many windows rest on that, so a note gives rev-vdW-DF2's value with shared crowding where it differs. Each cycle has its own list of steps, whose choice can change a carbon-bearing precursor's growth hundreds of times, and decide whether there is any. A full layer can jam, since a step's products need their whole size in it, which can give a false lack of growth. Growth can be very sensitive to those sizes: making one residue 7% smaller cut one cycle's a hundredfold, and giving fragments that differ only in H their own sizes, in place of one, moved some onsets by over 200 K, in several functionals alike. Growth counts as the film's where it's near its composition, the precursor doesn't go on depositing with its residues, and no one foreign solid stays favoured, with over one atom a nm² of its foreign elements on the face, through all the doses (in unlimited growth, the precursor's) of the last cycle, or of most of the last ones where they swing. One usually is after some dose, so a real film may be impure. Growth doesn't count as self-limited where a longer dose of the precursor, or of a co-reactant with Al or Zn, was found to raise the deposit steeply, to several layers. All four functionals put every checked deposition from a halide, a carbonyl or RuO4 too far uphill, by about half of its enthalpy's mean size, so a lack of growth, or etching, may be false even where they agree. This model missed our pass mark against published processes (70% of each outcome right, and temperatures within 50 K, better than guessing their median and 75% in order). So did an earlier version, whose cases guided its changes. It ran at its own doses, on flat faces, and is fitted to no case, but wasn't built blind to any. Growth counted, self-limited or not, at any temperature that the paper tried, unless one foreign solid stayed favoured. The figures are rev-vdW-DF2's. Its new cases are too few for a pass. Of 6 processes that grew the metal, it grew it in 3, but all of those are just old cases with one more dose. In 6 that grew an oxide or a nitride, it grew no metal, but nothing else either. For 7 precursors, its temperatures of decomposition were a mean 219 K from the published ones (42% of the absolute temperature; +162 K with its sign), or 120 K (23%; +40 K) if their carbon can become graphite, against 85 K for guessing their median. Many of the published ones are only upper bounds, and one is disputed. On the old cases, which are no test of the changes, it grew the metal in 19 of the 24 that did (RPBE in 4, and rev-vdW-DF2 in 2 if every adsorbate crowds every other), and wrongly in 3 of the 11 that didn't. It was off by 78 K (16%; +58 K) in 18 lowest reported temperatures of growth, against 47 K for guessing, and by 267 K (50%; +255 K) in 8 of decomposition, or 126 K (24%; +37 K) with graphite, against 86 K. Temperatures outside 50 to 650 °C count as those ends, and without graphite 9 of the 15 precursors didn't decompose below 650 °C. Most of the processes that grew the metal burn the ligands of Ru, Rh or Ir, and none confirms the model's growth from a chloride, or of a silicide or an aluminide. The model also missed our pass mark on published processes for Co, Cu, Ni, Pt, W and four nitrides, with no silicide or aluminide among them. They were listed beforehand, but the model was then changed after runs on closely related cycles, and a few weren't calculated. In rev-vdW-DF2 it grew the metal in 13 of 15 that did (7 if every adsorbate crowds every other, and 4 in RPBE), though two of those were only a Cu precursor's own decomposition. The count stayed at 13 until more of nitrogen's steps were added, which made it 14, but that came after these results had been seen, so the gain is no test. It grew the metal in just 2 of 12 more that had been set aside as poorer tests. It grew a conducting nitride in 2 of 10 that did, and only from 450 °C. Of 28 that gave an oxide, another nitride or nothing, it wrongly grew the conductor in 11 (4 with that crowding), and nothing in 14. With O₂ or O₃ as the only co-reactant, all 12 processes of Co, Cu, Ni and W really gave oxides, but it gave the metal in 7. It was off by a mean 122 K (23% of the absolute temperature; +89 K with its sign) in 11 lowest reported temperatures of growth, most of all on the nitrides, against 79 K for guessing their median. In 11 temperatures of decomposition, many only bounds and none on Cu or Ni, it was off by 264 K (51%; +264 K), or 135 K (26%; +84 K) with graphite, against 66 K. Those figures count as 650 °C the 2 that didn't grow below that, and the 7 that didn't decompose (1 with graphite)."], "members": [{"member": "NiAl(100)", "note": "Perhaps lower in rev-vdW-DF2, r²SCAN+rVV10, optB88-vdW and RPBE. The precursor's carbon has no sink in the model's main runs, so any that stays shuts the face, and limits the growth by assumption. A lack of deposition by the precursor alone, or a window's upper end, is therefore no sign that it's stable. In the other limit, if its carbon can also become graphite with no barrier, which may be too easy, the precursor alone first goes on depositing at 400 °C in rev-vdW-DF2. Only bare C atoms and chains become graphite, so any other fragments can jam the face, and delay that by over 100 K. Near or below the simulated amounts of C*, DFT's layers rebuild the face or react, so their saturation is unsure, and a real face may go on reacting.", "rev-vdW-DF2": 323.0, "r²SCAN+rVV10": 323.0, "optB88-vdW": 323.0, "RPBE": 323.0}, {"member": "NiAl(110)", "note": "None up to 923 K in rev-vdW-DF2 and RPBE. Perhaps lower in r²SCAN+rVV10. Any metal from the precursor by itself grows at this compound face's rates, though it would soon cover the face, so such growth may be false. The precursor's carbon has no sink in the model's main runs, so any that stays shuts the face, and limits the growth by assumption. A lack of deposition by the precursor alone, or a window's upper end, is therefore no sign that it's stable. In the other limit, if its carbon can also become graphite with no barrier, which may be too easy, the precursor alone first goes on depositing at 225 °C in rev-vdW-DF2. Only bare C atoms and chains become graphite, so any other fragments can jam the face, and delay that by over 100 K.", "r²SCAN+rVV10": 323.0, "optB88-vdW": 498.0}, {"member": "Ni₂Al₃(10-11)", "note": "None up to 923 K in RPBE. Perhaps lower in rev-vdW-DF2 and optB88-vdW. The precursor's carbon has no sink in the model's main runs, so any that stays shuts the face, and limits the growth by assumption. A lack of deposition by the precursor alone, or a window's upper end, is therefore no sign that it's stable. In the other limit, if its carbon can also become graphite with no barrier, which may be too easy, the precursor alone first goes on depositing at 400 °C in rev-vdW-DF2. Only bare C atoms and chains become graphite, so any other fragments can jam the face, and delay that by over 100 K. In optB88-vdW and RPBE the equations couldn't be integrated at some temperatures up to 400 °C, which count as giving no growth.", "rev-vdW-DF2": 323.0, "r²SCAN+rVV10": 348.0, "optB88-vdW": 323.0}], "agreement": {"margin": 25.0, "all methods but RPBE": {"on_each_member's_sign": {"agree": 3, "disagree": 0}, "on_each_pair's_order": {"agree": 0, "disagree": 0, "too_close_to_tell": 3}}, "all methods": {"on_each_member's_sign": {"agree": 3, "disagree": 0}, "on_each_pair's_order": {"agree": 0, "disagree": 0, "too_close_to_tell": 3}}, "optB88-vdW against r²SCAN+rVV10": {"on_each_member's_sign": {"agree": 3, "disagree": 0}, "on_each_pair's_order": {"agree": 0, "disagree": 0, "too_close_to_tell": 3}, "mean_difference": 50.0, "mean_absolute_difference_as_percent_of_the_mean_size": 20.1, "mean_absolute_difference_in_changes_between_members_as_percent_of_their_mean_size": null}, "rev-vdW-DF2 against r²SCAN+rVV10": {"on_each_member's_sign": {"agree": 2, "disagree": 0}, "on_each_pair's_order": {"agree": 0, "disagree": 0, "too_close_to_tell": 1}, "mean_difference": -12.5, "mean_absolute_difference_as_percent_of_the_mean_size": 3.7, "mean_absolute_difference_in_changes_between_members_as_percent_of_their_mean_size": null}}}, {"quantity": "the lowest temperature at which the precursor by itself goes on depositing if its carbon can also become graphite with no barrier, in K", "methods_and_checks": ["Our own mean-field simulations of thermal ALD on one face of the film, every 25 °C from 50 to 650 °C, with rate constants from plane-wave DFT: rev-vdW-DF2's structures and vibrations, and each functional's single points. Doses are 10 Pa of the precursor for 2 s and 100 Pa of each co-reactant for 10 s. optB88-vdW is close kin to rev-vdW-DF2, and RPBE has no dispersion, which can give a molecule a false barrier to landing. The model has only the film's own surface and buries free carbon only where a quantity says so, so it can miss the decomposition that ends a real window. It assumes that by-products never return, so that an uphill cycle can run, that a dose of Si or B limits itself, and that just one layer of a compound film can react in a cycle, and mixes freely. It also assumes that H and a co-reactant's own species don't crowd the precursor's, though in DFT's layers they do. Many windows rest on that, so a note gives rev-vdW-DF2's value with shared crowding where it differs. Each cycle has its own list of steps, whose choice can change a carbon-bearing precursor's growth hundreds of times, and decide whether there is any. A full layer can jam, since a step's products need their whole size in it, which can give a false lack of growth. Growth can be very sensitive to those sizes: making one residue 7% smaller cut one cycle's a hundredfold, and giving fragments that differ only in H their own sizes, in place of one, moved some onsets by over 200 K, in several functionals alike. Growth counts as the film's where it's near its composition, the precursor doesn't go on depositing with its residues, and no one foreign solid stays favoured, with over one atom a nm² of its foreign elements on the face, through all the doses (in unlimited growth, the precursor's) of the last cycle, or of most of the last ones where they swing. One usually is after some dose, so a real film may be impure. Growth doesn't count as self-limited where a longer dose of the precursor, or of a co-reactant with Al or Zn, was found to raise the deposit steeply, to several layers. All four functionals put every checked deposition from a halide, a carbonyl or RuO4 too far uphill, by about half of its enthalpy's mean size, so a lack of growth, or etching, may be false even where they agree. This model missed our pass mark against published processes (70% of each outcome right, and temperatures within 50 K, better than guessing their median and 75% in order). So did an earlier version, whose cases guided its changes. It ran at its own doses, on flat faces, and is fitted to no case, but wasn't built blind to any. Growth counted, self-limited or not, at any temperature that the paper tried, unless one foreign solid stayed favoured. The figures are rev-vdW-DF2's. Its new cases are too few for a pass. Of 6 processes that grew the metal, it grew it in 3, but all of those are just old cases with one more dose. In 6 that grew an oxide or a nitride, it grew no metal, but nothing else either. For 7 precursors, its temperatures of decomposition were a mean 219 K from the published ones (42% of the absolute temperature; +162 K with its sign), or 120 K (23%; +40 K) if their carbon can become graphite, against 85 K for guessing their median. Many of the published ones are only upper bounds, and one is disputed. On the old cases, which are no test of the changes, it grew the metal in 19 of the 24 that did (RPBE in 4, and rev-vdW-DF2 in 2 if every adsorbate crowds every other), and wrongly in 3 of the 11 that didn't. It was off by 78 K (16%; +58 K) in 18 lowest reported temperatures of growth, against 47 K for guessing, and by 267 K (50%; +255 K) in 8 of decomposition, or 126 K (24%; +37 K) with graphite, against 86 K. Temperatures outside 50 to 650 °C count as those ends, and without graphite 9 of the 15 precursors didn't decompose below 650 °C. Most of the processes that grew the metal burn the ligands of Ru, Rh or Ir, and none confirms the model's growth from a chloride, or of a silicide or an aluminide. The model also missed our pass mark on published processes for Co, Cu, Ni, Pt, W and four nitrides, with no silicide or aluminide among them. They were listed beforehand, but the model was then changed after runs on closely related cycles, and a few weren't calculated. In rev-vdW-DF2 it grew the metal in 13 of 15 that did (7 if every adsorbate crowds every other, and 4 in RPBE), though two of those were only a Cu precursor's own decomposition. The count stayed at 13 until more of nitrogen's steps were added, which made it 14, but that came after these results had been seen, so the gain is no test. It grew the metal in just 2 of 12 more that had been set aside as poorer tests. It grew a conducting nitride in 2 of 10 that did, and only from 450 °C. Of 28 that gave an oxide, another nitride or nothing, it wrongly grew the conductor in 11 (4 with that crowding), and nothing in 14. With O₂ or O₃ as the only co-reactant, all 12 processes of Co, Cu, Ni and W really gave oxides, but it gave the metal in 7. It was off by a mean 122 K (23% of the absolute temperature; +89 K with its sign) in 11 lowest reported temperatures of growth, most of all on the nitrides, against 79 K for guessing their median. In 11 temperatures of decomposition, many only bounds and none on Cu or Ni, it was off by 264 K (51%; +264 K), or 135 K (26%; +84 K) with graphite, against 66 K. Those figures count as 650 °C the 2 that didn't grow below that, and the 7 that didn't decompose (1 with graphite)."], "members": [{"member": "NiAl(100)", "note": "No temperature can be given in RPBE. With shared crowding, none. The precursor's carbon has no sink in the model's main runs, so any that stays shuts the face, and limits the growth by assumption. A lack of deposition by the precursor alone, or a window's upper end, is therefore no sign that it's stable. In the other limit, if its carbon can also become graphite with no barrier, which may be too easy, the precursor alone first goes on depositing at 400 °C in rev-vdW-DF2. Only bare C atoms and chains become graphite, so any other fragments can jam the face, and delay that by over 100 K. Near or below the simulated amounts of C*, DFT's layers rebuild the face or react, so their saturation is unsure, and a real face may go on reacting.", "rev-vdW-DF2": 673.0, "r²SCAN+rVV10": 723.0, "optB88-vdW": 673.0}, {"member": "NiAl(110)", "note": "No temperature can be given in RPBE. Any metal from the precursor by itself grows at this compound face's rates, though it would soon cover the face, so such growth may be false. The precursor's carbon has no sink in the model's main runs, so any that stays shuts the face, and limits the growth by assumption. A lack of deposition by the precursor alone, or a window's upper end, is therefore no sign that it's stable. In the other limit, if its carbon can also become graphite with no barrier, which may be too easy, the precursor alone first goes on depositing at 225 °C in rev-vdW-DF2. Only bare C atoms and chains become graphite, so any other fragments can jam the face, and delay that by over 100 K.", "rev-vdW-DF2": 498.0, "r²SCAN+rVV10": 623.0, "optB88-vdW": 523.0}, {"member": "Ni₂Al₃(10-11)", "note": "No temperature can be given in RPBE. In optB88-vdW it may lie at a temperature above 673 K whose equations couldn't be integrated. With shared crowding, none. The precursor's carbon has no sink in the model's main runs, so any that stays shuts the face, and limits the growth by assumption. A lack of deposition by the precursor alone, or a window's upper end, is therefore no sign that it's stable. In the other limit, if its carbon can also become graphite with no barrier, which may be too easy, the precursor alone first goes on depositing at 400 °C in rev-vdW-DF2. Only bare C atoms and chains become graphite, so any other fragments can jam the face, and delay that by over 100 K. In optB88-vdW and RPBE the equations couldn't be integrated at some temperatures up to 400 °C, which count as giving no growth.", "rev-vdW-DF2": 673.0, "r²SCAN+rVV10": 723.0, "optB88-vdW": 723.0}], "agreement": {"margin": 25.0, "all methods": {"on_each_member's_sign": {"agree": 3, "disagree": 0}, "on_each_pair's_order": {"agree": 2, "disagree": 0, "too_close_to_tell": 1}}, "r²SCAN+rVV10 against rev-vdW-DF2": {"on_each_member's_sign": {"agree": 3, "disagree": 0}, "on_each_pair's_order": {"agree": 2, "disagree": 0, "too_close_to_tell": 1}, "mean_difference": 75.0, "mean_absolute_difference_as_percent_of_the_mean_size": 12.2, "mean_absolute_difference_in_changes_between_members_as_percent_of_their_mean_size": 42.9}, "optB88-vdW against rev-vdW-DF2": {"on_each_member's_sign": {"agree": 3, "disagree": 0}, "on_each_pair's_order": {"agree": 2, "disagree": 0, "too_close_to_tell": 1}, "mean_difference": 25.0, "mean_absolute_difference_as_percent_of_the_mean_size": 4.1, "mean_absolute_difference_in_changes_between_members_as_percent_of_their_mean_size": 28.6}}}, {"quantity": "the width of the film's window of self-limited growth up to 400 °C, in K (25 for each temperature in it)", "methods_and_checks": ["Our own mean-field simulations of thermal ALD on one face of the film, every 25 °C from 50 to 650 °C, with rate constants from plane-wave DFT: rev-vdW-DF2's structures and vibrations, and each functional's single points. Doses are 10 Pa of the precursor for 2 s and 100 Pa of each co-reactant for 10 s. optB88-vdW is close kin to rev-vdW-DF2, and RPBE has no dispersion, which can give a molecule a false barrier to landing. The model has only the film's own surface and buries free carbon only where a quantity says so, so it can miss the decomposition that ends a real window. It assumes that by-products never return, so that an uphill cycle can run, that a dose of Si or B limits itself, and that just one layer of a compound film can react in a cycle, and mixes freely. It also assumes that H and a co-reactant's own species don't crowd the precursor's, though in DFT's layers they do. Many windows rest on that, so a note gives rev-vdW-DF2's value with shared crowding where it differs. Each cycle has its own list of steps, whose choice can change a carbon-bearing precursor's growth hundreds of times, and decide whether there is any. A full layer can jam, since a step's products need their whole size in it, which can give a false lack of growth. Growth can be very sensitive to those sizes: making one residue 7% smaller cut one cycle's a hundredfold, and giving fragments that differ only in H their own sizes, in place of one, moved some onsets by over 200 K, in several functionals alike. Growth counts as the film's where it's near its composition, the precursor doesn't go on depositing with its residues, and no one foreign solid stays favoured, with over one atom a nm² of its foreign elements on the face, through all the doses (in unlimited growth, the precursor's) of the last cycle, or of most of the last ones where they swing. One usually is after some dose, so a real film may be impure. Growth doesn't count as self-limited where a longer dose of the precursor, or of a co-reactant with Al or Zn, was found to raise the deposit steeply, to several layers. All four functionals put every checked deposition from a halide, a carbonyl or RuO4 too far uphill, by about half of its enthalpy's mean size, so a lack of growth, or etching, may be false even where they agree. This model missed our pass mark against published processes (70% of each outcome right, and temperatures within 50 K, better than guessing their median and 75% in order). So did an earlier version, whose cases guided its changes. It ran at its own doses, on flat faces, and is fitted to no case, but wasn't built blind to any. Growth counted, self-limited or not, at any temperature that the paper tried, unless one foreign solid stayed favoured. The figures are rev-vdW-DF2's. Its new cases are too few for a pass. Of 6 processes that grew the metal, it grew it in 3, but all of those are just old cases with one more dose. In 6 that grew an oxide or a nitride, it grew no metal, but nothing else either. For 7 precursors, its temperatures of decomposition were a mean 219 K from the published ones (42% of the absolute temperature; +162 K with its sign), or 120 K (23%; +40 K) if their carbon can become graphite, against 85 K for guessing their median. Many of the published ones are only upper bounds, and one is disputed. On the old cases, which are no test of the changes, it grew the metal in 19 of the 24 that did (RPBE in 4, and rev-vdW-DF2 in 2 if every adsorbate crowds every other), and wrongly in 3 of the 11 that didn't. It was off by 78 K (16%; +58 K) in 18 lowest reported temperatures of growth, against 47 K for guessing, and by 267 K (50%; +255 K) in 8 of decomposition, or 126 K (24%; +37 K) with graphite, against 86 K. Temperatures outside 50 to 650 °C count as those ends, and without graphite 9 of the 15 precursors didn't decompose below 650 °C. Most of the processes that grew the metal burn the ligands of Ru, Rh or Ir, and none confirms the model's growth from a chloride, or of a silicide or an aluminide. The model also missed our pass mark on published processes for Co, Cu, Ni, Pt, W and four nitrides, with no silicide or aluminide among them. They were listed beforehand, but the model was then changed after runs on closely related cycles, and a few weren't calculated. In rev-vdW-DF2 it grew the metal in 13 of 15 that did (7 if every adsorbate crowds every other, and 4 in RPBE), though two of those were only a Cu precursor's own decomposition. The count stayed at 13 until more of nitrogen's steps were added, which made it 14, but that came after these results had been seen, so the gain is no test. It grew the metal in just 2 of 12 more that had been set aside as poorer tests. It grew a conducting nitride in 2 of 10 that did, and only from 450 °C. Of 28 that gave an oxide, another nitride or nothing, it wrongly grew the conductor in 11 (4 with that crowding), and nothing in 14. With O₂ or O₃ as the only co-reactant, all 12 processes of Co, Cu, Ni and W really gave oxides, but it gave the metal in 7. It was off by a mean 122 K (23% of the absolute temperature; +89 K with its sign) in 11 lowest reported temperatures of growth, most of all on the nitrides, against 79 K for guessing their median. In 11 temperatures of decomposition, many only bounds and none on Cu or Ni, it was off by 264 K (51%; +264 K), or 135 K (26%; +84 K) with graphite, against 66 K. Those figures count as 650 °C the 2 that didn't grow below that, and the 7 that didn't decompose (1 with graphite)."], "members": [{"member": "NiAl(100)", "note": "The precursor's carbon has no sink in the model's main runs, so any that stays shuts the face, and limits the growth by assumption. A lack of deposition by the precursor alone, or a window's upper end, is therefore no sign that it's stable. In the other limit, if its carbon can also become graphite with no barrier, which may be too easy, the precursor alone first goes on depositing at 400 °C in rev-vdW-DF2. Only bare C atoms and chains become graphite, so any other fragments can jam the face, and delay that by over 100 K. Near or below the simulated amounts of C*, DFT's layers rebuild the face or react, so their saturation is unsure, and a real face may go on reacting.", "rev-vdW-DF2": 0.0, "r²SCAN+rVV10": 0.0, "optB88-vdW": 0.0, "RPBE": 0.0}, {"member": "NiAl(110)", "note": "Any metal from the precursor by itself grows at this compound face's rates, though it would soon cover the face, so such growth may be false. The precursor's carbon has no sink in the model's main runs, so any that stays shuts the face, and limits the growth by assumption. A lack of deposition by the precursor alone, or a window's upper end, is therefore no sign that it's stable. In the other limit, if its carbon can also become graphite with no barrier, which may be too easy, the precursor alone first goes on depositing at 225 °C in rev-vdW-DF2. Only bare C atoms and chains become graphite, so any other fragments can jam the face, and delay that by over 100 K. Near or below the simulated amounts of Al(CH3)*, DFT's layers rebuild the face or react, so their saturation is unsure, and a real face may go on reacting.", "rev-vdW-DF2": 0.0, "r²SCAN+rVV10": 0.0, "optB88-vdW": 0.0, "RPBE": 0.0}, {"member": "Ni₂Al₃(10-11)", "note": "The precursor's carbon has no sink in the model's main runs, so any that stays shuts the face, and limits the growth by assumption. A lack of deposition by the precursor alone, or a window's upper end, is therefore no sign that it's stable. In the other limit, if its carbon can also become graphite with no barrier, which may be too easy, the precursor alone first goes on depositing at 400 °C in rev-vdW-DF2. Only bare C atoms and chains become graphite, so any other fragments can jam the face, and delay that by over 100 K. In optB88-vdW and RPBE the equations couldn't be integrated at some temperatures up to 400 °C, which count as giving no growth.", "rev-vdW-DF2": 0.0, "r²SCAN+rVV10": 0.0, "optB88-vdW": 0.0, "RPBE": 0.0}], "agreement": {"margin": 25.0, "all methods but RPBE": {"on_each_member's_sign": {"agree": 0, "disagree": 0, "too_close_to_tell": 3}, "on_each_pair's_order": {"agree": 0, "disagree": 0, "too_close_to_tell": 3}}, "all methods": {"on_each_member's_sign": {"agree": 0, "disagree": 0, "too_close_to_tell": 3}, "on_each_pair's_order": {"agree": 0, "disagree": 0, "too_close_to_tell": 3}}, "r²SCAN+rVV10 against rev-vdW-DF2": {"on_each_member's_sign": {"agree": 0, "disagree": 0, "too_close_to_tell": 3}, "on_each_pair's_order": {"agree": 0, "disagree": 0, "too_close_to_tell": 3}, "mean_difference": 0.0, "mean_absolute_difference_as_percent_of_the_mean_size": null, "mean_absolute_difference_in_changes_between_members_as_percent_of_their_mean_size": null}, "optB88-vdW against rev-vdW-DF2": {"on_each_member's_sign": {"agree": 0, "disagree": 0, "too_close_to_tell": 3}, "on_each_pair's_order": {"agree": 0, "disagree": 0, "too_close_to_tell": 3}, "mean_difference": 0.0, "mean_absolute_difference_as_percent_of_the_mean_size": null, "mean_absolute_difference_in_changes_between_members_as_percent_of_their_mean_size": null}, "RPBE against rev-vdW-DF2": {"on_each_member's_sign": {"agree": 0, "disagree": 0, "too_close_to_tell": 3}, "on_each_pair's_order": {"agree": 0, "disagree": 0, "too_close_to_tell": 3}, "mean_difference": 0.0, "mean_absolute_difference_as_percent_of_the_mean_size": null, "mean_absolute_difference_in_changes_between_members_as_percent_of_their_mean_size": null}}}]}